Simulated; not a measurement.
{"formula": "Pb4CmF11", "space_group": "R3m", "property": "magnetic ground state among collinear orders", "method": {"name": "r²SCAN", "program": "dft", "known_error": "On compounds of Ce, Yb and the actinides in our tests, it told rightly whether a magnet has a net moment or is an antiferromagnet in 29 of 41, and gave moments to 30 of 43 that have no magnetic order."}, "notes": ["The moments are spins alone, and a site's is that within a sphere whose radius is about 0.4 of its atom's shortest bond.", "The values with spin–orbit coupling rest on a further run, with no atom moved and the spins started along c. All the others leave it out.", "Nearly all the compounds of Cm from which the hull is built are copies of like elements' compounds, so a missing competing phase is likelier than usual.", "Without spin–orbit coupling, the gap in r²SCAN of a halide of Tl or Pb is typically about 10% too narrow.", "With spin–orbit coupling a gap in r²SCAN is usually too narrow, so it needn't be nearer the real one than the gap without."], "caution": "Some of these results are doubtful; see the notes after them.", "values": {"magnetic_order": "ferromagnetic", "kind_of_order_is_decided_in_this_method": false, "net_moment_μB_per_formula_unit": 7.0, "magnetisation_T": 0.32, "site_moments_μB": {"Cm": 6.51}, "with_spin_orbit": {"sizes_of_spin_moments_μB": {"Cm": 6.33}, "net_spin_moment_μB_per_formula_unit": 6.84}, "without_it_on_the_same_k_points": {"sizes_of_spin_moments_μB": {"Cm": 6.51}, "net_spin_moment_μB_per_formula_unit": 7.0}, "list_of_orders": [{"order": "spins opposed in none of the Cm–Cm pairs at 4.12 Å, none at 7.14 Å and all at 17.42 Å", "energy_meV_per_magnetic_atom": 0.0}, {"order": "parallel spins", "energy_meV_per_magnetic_atom": 0}, {"order": "spins opposed in 2/3 of the Cm–Cm pairs at 4.12 Å, 2/3 at 7.14 Å and 1/3 at 17.42 Å", "energy_meV_per_magnetic_atom": 0.7}, {"order": "spins opposed in 2/3 of the Cm–Cm pairs at 4.12 Å, 2/3 at 7.14 Å and 2/3 at 17.42 Å", "energy_meV_per_magnetic_atom": 0.7}]}, "structure": {"cell": {"a": 4.12, "c": 51.777}, "sites": [["Pb", "3a", 0, 0, 0], ["Pb", "3a", 0, 0, 0.1981], ["Pb", "3a", 0, 0, 0.4002], ["Pb", "3a", 0, 0, 0.5994], ["Cm", "3a", 0, 0, 0.7964], ["F", "3a", 0, 0, 0.0484], ["F", "3a", 0, 0, 0.1058], ["F", "3a", 0, 0, 0.1523], ["F", "3a", 0, 0, 0.2494], ["F", "3a", 0, 0, 0.3516], ["F", "3a", 0, 0, 0.4621], ["F", "3a", 0, 0, 0.5479], ["F", "3a", 0, 0, 0.6494], ["F", "3a", 0, 0, 0.7499], ["F", "3a", 0, 0, 0.844], ["F", "3a", 0, 0, 0.9499]], "relaxed_in": "r²SCAN", "starting_structure": "a guess, made by putting other elements into another crystal's structure, with its cell estimated from like compounds, by learned potentials and a fit to DFT's volumes"}, "ground_state": {"method": "r²SCAN", "program": "dft", "energy_above_hull_meV_per_atom": 33}, "notes_on_the_results": {"notes": ["By their coarse meshes of k-points, the list's energies can be several meV off.", "The lowest orders that were compared lie within 1 meV per magnetic atom of each other, so in this method the crystal would order only below about 10 K, if at all, unless other pairs of spins couple more strongly.", "The crystal's relaxation began in space group Cm with 16 atoms in the primitive cell, and ended within 0.03 Å of the higher symmetry of space group R3m.", "The magnetic order is undecided, since the lowest states are too close to rank with confidence. One of them has opposed spins and no net moment, and the values are for another.", "This is the lowest state found from five collinear starts. The list's distances and energies, per Cm, are from rougher runs with fewer k-points, on the structure relaxed from parallel spins. With the two compared states relaxed and with the full k-points, the best other state lies within 0.1 meV per Cm of it. In the rougher runs, an opposed order at +0.7 meV per Cm has a gap in r²SCAN that is 0.09 eV wider than parallel spins'. The list leaves out further states, from +0.7 up."]}}